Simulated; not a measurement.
{"material": "P6₃/mcm Y₅Si₃(10-10) on Pbam Ca₂SnO₄(010)", "family": "metals on semiconductors and insulators", "design": {"substrate": "Ca2SnO4", "film": "Y5Si3", "fit": 1}, "method": "One abrupt interface between two stoichiometric slabs in vacuum, at 0 K, with the film strained to the substrate. Indices are on the axes of each space group's standard setting. Each crystal was relaxed beforehand in r²SCAN+rVV10 in VASP. The learned potential PET-MAD ranked its faces and endings, and with D3 chose the arrangement, and but for magnetic metals and some other magnets set the film's thinning and inner displacements and each slab's far face, which DFT holds as they are. r²SCAN+rVV10 in our DFT code (PAW, 480 eV, dipole correction) relaxed up to 6 Å on each side of the interface, and the same atoms of each slab alone, for up to three pairs of endings. The values are those of the pair with the highest work of separation less the cost of its two cuts, which is the potential's less what the bare slabs gain in DFT. Band edges are those of the unstrained bulk crystals in HSE06, plus any spin–orbit shift from r²SCAN in VASP, lined up by the atoms' potentials in each slab's middle, and followed to the interface along any field there.", "check_against_measurements": {"summary": "The barriers were compared with published measurements on 249 pairs, whatever face was measured and with a pair's two barriers related by its measured gap, and were 0.45 eV off for electrons and 0.53 for holes (root mean square), with the largest misses on wide gaps. Their differences between two substrates under one metal beat predicting none, though for electrons only narrowly without the gaps of over 5 eV, but those between two metals on one substrate didn't: they were 0.44 eV off against 0.38, though 70% of those measured at 0.2 eV or more had the right sign. The works were compared with those of 62 pairs, mostly from liquid drops on ceramics or glass and then raised by 28% (the median by which the solid metals' calculated surface energies exceed their liquids' measured surface tensions), and were 0.76 J/m² too high on average, most of all on nitrides, SiC and diamond, and their differences were worse than predicting none (1.04 against 0.54 J/m²). The dipole is unchecked. Where two metals' barriers were calculated to differ by 0.65 eV or more, the measured difference was typically a third of that, so a ranking of metals is the calculation's, and may not hold in real contacts. The 25 electron barriers that were calculated at 0.6 eV or less, with 1.5 eV or more for holes, were 0.5 eV too low on average. About a fifth of the library was added after this comparison: most of its magnets, ordered alloys and semimetals, every crystal of over 24 atoms, and those with Pr, Nd or a noble gas. Eleven electron barriers with those metals, seven of them Cr's, were then 0.77 eV off, or 0.43 without Cr on BN, which was 2.2 eV too low. Three more were stopped unfinished.", "properties": {"electron barrier": {"bar": "missed, with an error in a change of substrate of 0.63 eV, against a bar of 0.40 and 1.31 for predicting no change", "least_change_taken_as_resolved": "0.65 eV"}, "hole barrier": {"bar": "missed, with an error in a change of substrate of 0.80 eV, against a bar of 0.40 and 1.71 for predicting no change", "least_change_taken_as_resolved": "0.8 eV"}}, "failed": {"a barrier's change between two metals on one substrate": "an error of 0.44 eV, against a bar of 0.40 and 0.38 for predicting no change", "work of separation": "an error in a change of 1.04 J/m², against a bar of 0.45 and 0.54 for predicting no change"}}, "known_limit": "Against measurements of liquid metals on crystals with a gap, this method's works of separation did worse than predicting no change. They are those of ideal, clean faces, and can be many times the measured ones, above all on diamond, SiC and nitrides.", "warnings": ["Nothing tests how far the two crystals would react in time, or whether this interface could be grown. Other faces, endings or oxygen contents can give very different values."], "caution": "Some of these results are doubtful; see the notes after them.", "substrate": {"formula": "Ca2SnO4", "space_group": "Pbam", "lattice_lengths_A": [5.748, 9.68, 3.268], "face": "(010)", "cells_in_the_ending": 1, "outer_planes_before_relaxing": "O, Sn at 0.5 Å, O at 1.0 Å, CaO at 2.3 Å", "on_the_relaxed_bare_face": "each element's outermost atom lies at a depth of 0.0 Å for O, 0.6 Å for Sn and 2.2 Å for Ca", "hse06_gap_eV": 4.47, "r2scan_rvv10_gap_without_spin_orbit_coupling_eV": 3.46, "spin_orbit_coupling_included": true, "bare_ionisation_energy_eV": 7.91, "bare_electron_affinity_eV": 3.43}, "film": {"formula": "Y5Si3", "space_group": "P6_3/mcm", "lattice_lengths_A": [8.437, 8.437, 6.378], "face": "(10-10)", "cells_in_the_ending": 1, "outer_planes_before_relaxing": "Y₂, Y₂ at 0.7 Å, Si₂ at 1.1 Å, Si₂ at 2.6 Å", "on_the_relaxed_bare_face": "each element's outermost atom lies at a depth of 0.0 Å for Y and 0.8 Å for Si", "note": "The lattice lengths are the unstrained crystal's, and the bare levels the strained film's.", "bare_work_function_eV": 3.06}, "fit": "2 cells of Y₅Si₃(10-10) on 6 of Ca₂SnO₄(010), with [0001] along [001], in 112.7 Å² and 232 atoms; the film is strained by +2.5% and +2.2% in the plane and −0.9% along its normal", "values": {"electron_barrier_eV": 0.67, "hole_barrier_eV": 3.8, "work_of_separation_J_per_m2": 3.8, "shortest_distance_across_A": 2.07, "interface_dipole_eV": -1.05}, "standard_errors": {}, "definitions": {"electron_barrier_eV": "The substrate's conduction edge less the Fermi level.", "hole_barrier_eV": "The Fermi level less the substrate's valence edge.", "work_of_separation_J_per_m2": "The energy to part the interface into two relaxed slabs, with the film still strained.", "shortest_distance_across_A": "The shortest distance between an atom of the substrate and one of the film.", "interface_dipole_eV": "How far joining raises the film's levels against the substrate's, from where a common vacuum level puts them."}, "search": ["the learned potential PET-MAD, with D3's dispersion, relaxed 72 placings of 9 pairs of endings, and has a work of separation of 3.75 J/m² for this one", "Ca₂SnO₄ ends, before relaxing and in one cell of its face, in O, Sn at 0.5 Å, O at 1.0 Å, CaO at 2.3 Å", "Y₅Si₃ ends, before relaxing and in one cell of its face, in Y₂, Y₂ at 0.7 Å, Si₂ at 1.1 Å, Si₂ at 2.6 Å"], "other_endings": ["in the same DFT with Y₅Si₃ ending in Si₂, Y₂ at 0.4 Å, Y₂ at 1.1 Å, Y₂Si₂ at 2.9 Å, which ranks 0.81 J/m² behind: electron barrier 0.53 eV, hole barrier 3.94 eV, dipole +0.32 eV and work of separation 3.03 J/m², with a bare work function of 4.28 eV for Y₅Si₃ and Si–O nearest across (its joined cell's furthest atom, of O, moved 2.38 Å; less sure, for a rearranged joined cell and the start of a reaction or of mixing)"], "bonding": "shortest distance across 2.07 Å (Y–O, the film's atom first); contacts within 1.17 times their covalent radii and 0.7 Å of both atoms' shortest: Y–O 14.2 per nm² at 2.07–2.47 Å", "structure": {"cell_A": [[6.536, 0.0, 0.0], [0.0, 17.244, 0.0], [0.0, 0.0, 46.08]], "symbols": "Ca O O Ca O Sn O Ca O O Ca O Sn O Ca O O Ca O Sn O Ca O O Ca O Sn O Ca O O Ca O Sn O Ca O O Ca O Sn O Ca O O Ca O Sn O Ca O O Ca O Sn O Ca O O Ca O Sn O Ca O O Ca O Sn O Ca O O Ca O Sn O Ca O O Ca O Sn O Ca O O Ca O Sn O Ca O O Ca O Sn O Ca O O Ca O Sn O Ca O O Ca O Sn O Ca O O Ca O Sn O Ca O O Ca O Sn O Ca O O Ca O Sn O Ca O O Ca O Sn O Ca O O Ca O Sn O Ca O O Ca O Sn O Ca O O Ca O Sn O Ca O O Ca O Sn O Y Y Si Si Y Y Y Y Si Si Si Si Y Y Y Y Y Y Si Si Y Y Y Y Si Si Si Si Y Y Y Y Y Y Si Si Y Y Y Y Si Si Si Si Y Y Y Y Y Y Si Si Y Y Y Y Si Si Si Si Y Y Y Y", "substrate_atoms": 168, "positions_from_the_learned_potential_A": [[0.0, 2.17, 6.65], [1.63, 0.71, 6.64], [1.63, 3.59, 7.62], [0.0, 5.29, 7.77], [6.54, 1.56, 9.09], [1.63, 2.86, 9.53], [0.0, 4.16, 10.0], [0.0, 0.4, 11.28], [1.63, 2.09, 11.4], [1.63, 4.96, 12.5], [0.0, 3.28, 12.61], [0.0, 1.31, 13.89], [1.63, 0.0, 14.37], [0.0, 4.44, 14.84], [0.0, 2.47, 16.13], [1.63, 0.79, 16.24], [1.63, 3.66, 17.34], [0.0, 5.35, 17.45], [0.0, 1.57, 18.73], [1.63, 2.87, 19.21], [6.53, 4.17, 19.68], [0.02, 0.48, 21.01], [1.66, 2.09, 21.11], [1.58, 4.98, 22.26], [6.47, 3.3, 22.51], [0.02, 1.21, 23.29], [1.64, 0.3, 24.2], [1.9, 3.17, 24.85], [0.0, 7.92, 6.65], [1.63, 6.45, 6.64], [1.63, 9.34, 7.62], [0.0, 11.04, 7.77], [6.54, 7.3, 9.09], [1.63, 8.61, 9.53], [0.0, 9.91, 10.0], [0.0, 6.15, 11.28], [1.63, 7.84, 11.4], [1.63, 10.71, 12.5], [0.0, 9.02, 12.61], [0.0, 7.05, 13.89], [1.63, 5.75, 14.37], [0.0, 10.19, 14.84], [0.0, 8.22, 16.13], [1.63, 6.53, 16.24], [1.63, 9.41, 17.34], [0.0, 11.09, 17.45], [0.0, 7.32, 18.73], [1.63, 8.62, 19.21], [6.53, 9.95, 19.73], [6.5, 6.11, 20.97], [1.61, 7.83, 21.04], [1.64, 10.71, 22.29], [6.53, 9.04, 22.13], [6.47, 7.19, 23.36], [1.61, 6.13, 23.98], [6.52, 6.08, 26.52], [0.0, 13.67, 6.65], [1.63, 12.2, 6.64], [1.63, 15.08, 7.62], [0.0, 16.79, 7.77], [6.54, 13.05, 9.09], [1.63, 14.36, 9.53], [0.0, 15.66, 10.0], [0.0, 11.9, 11.28], [1.63, 13.58, 11.4], [1.63, 16.46, 12.5], [0.0, 14.77, 12.61], [0.0, 12.8, 13.89], [1.63, 11.5, 14.37], [0.0, 15.94, 14.84], [0.0, 13.97, 16.13], [1.63, 12.28, 16.24], [1.63, 15.16, 17.34], [0.0, 16.84, 17.45], [0.0, 13.06, 18.73], [1.63, 14.37, 19.21], [0.02, 15.66, 19.76], [0.02, 11.91, 20.95], [1.65, 13.56, 21.07], [1.71, 16.42, 22.44], [0.04, 14.8, 22.18], [0.03, 12.83, 23.44], [1.7, 11.72, 24.04], [0.04, 14.51, 26.13], [3.27, 2.17, 6.65], [4.9, 0.71, 6.64], [4.9, 3.59, 7.62], [3.27, 5.29, 7.77], [3.27, 1.56, 9.09], [4.9, 2.86, 9.53], [3.27, 4.16, 10.0], [3.27, 0.4, 11.28], [4.9, 2.09, 11.4], [4.9, 4.96, 12.5], [3.27, 3.28, 12.61], [3.27, 1.31, 13.89], [4.9, 0.0, 14.37], [3.27, 4.44, 14.84], [3.27, 2.47, 16.13], [4.9, 0.79, 16.24], [4.9, 3.66, 17.34], [3.27, 5.35, 17.45], [3.27, 1.57, 18.73], [4.9, 2.87, 19.21], [3.26, 4.18, 19.69], [3.29, 0.43, 20.98], [4.88, 2.11, 21.1], [4.83, 4.99, 22.32], [3.2, 3.29, 22.4], [3.47, 1.27, 23.71], [5.08, 17.24, 24.09], [5.26, 3.45, 24.95], [3.27, 7.92, 6.65], [4.9, 6.45, 6.64], [4.9, 9.34, 7.62], [3.27, 11.04, 7.77], [3.27, 7.3, 9.09], [4.9, 8.61, 9.53], [3.27, 9.91, 10.0], [3.27, 6.15, 11.28], [4.9, 7.84, 11.4], [4.9, 10.71, 12.5], [3.27, 9.02, 12.61], [3.27, 7.05, 13.89], [4.9, 5.75, 14.37], [3.27, 10.19, 14.84], [3.27, 8.22, 16.13], [4.9, 6.53, 16.24], [4.9, 9.41, 17.34], [3.27, 11.09, 17.45], [3.27, 7.32, 18.73], [4.9, 8.62, 19.21], [3.27, 9.94, 19.73], [3.24, 6.14, 20.96], [4.9, 7.84, 21.04], [4.92, 10.71, 22.31], [3.27, 9.07, 22.1], [3.19, 7.2, 23.21], [4.78, 6.14, 24.05], [3.26, 8.19, 26.23], [3.27, 13.67, 6.65], [4.9, 12.2, 6.64], [4.9, 15.08, 7.62], [3.27, 16.79, 7.77], [3.27, 13.05, 9.09], [4.9, 14.36, 9.53], [3.27, 15.66, 10.0], [3.27, 11.9, 11.28], [4.9, 13.58, 11.4], [4.9, 16.46, 12.5], [3.27, 14.77, 12.61], [3.27, 12.8, 13.89], [4.9, 11.5, 14.37], [3.27, 15.94, 14.84], [3.27, 13.97, 16.13], [4.9, 12.28, 16.24], [4.9, 15.16, 17.34], [3.27, 16.84, 17.45], [3.27, 13.06, 18.73], [4.9, 14.37, 19.21], [3.26, 15.66, 19.74], [3.29, 11.93, 20.95], [4.92, 13.56, 21.06], [4.9, 16.39, 22.23], [3.29, 14.79, 22.23], [3.3, 12.83, 23.38], [4.91, 11.74, 24.06], [3.17, 15.66, 25.75], [0.35, 8.82, 39.44], [2.95, 5.24, 39.44], [0.1, 6.02, 39.21], [3.18, 8.04, 39.21], [6.53, 3.78, 37.62], [3.29, 10.28, 37.62], [1.65, 7.03, 36.81], [4.92, 7.03, 37.06], [3.27, 4.4, 36.66], [0.03, 9.67, 36.66], [6.5, 5.32, 35.01], [3.33, 8.75, 35.01], [1.64, 2.72, 34.58], [4.91, 2.72, 34.57], [3.28, 5.98, 33.94], [0.01, 8.08, 33.94], [0.01, 4.93, 32.17], [3.28, 9.13, 32.17], [0.01, 10.42, 32.17], [3.28, 3.64, 32.17], [6.44, 8.05, 30.39], [3.13, 6.09, 30.49], [1.66, 11.17, 29.77], [4.93, 11.49, 29.78], [3.43, 8.78, 29.41], [0.54, 5.19, 29.35], [6.38, 9.69, 27.88], [2.79, 4.6, 28.09], [1.53, 7.35, 27.26], [4.73, 6.87, 27.22], [3.52, 10.23, 26.68], [0.4, 3.94, 26.16], [0.35, 0.2, 39.44], [2.95, 13.86, 39.44], [0.1, 14.64, 39.21], [3.18, 16.66, 39.21], [6.53, 12.41, 37.62], [3.29, 1.65, 37.62], [1.65, 15.65, 36.81], [4.92, 15.65, 37.06], [3.27, 13.02, 36.66], [0.03, 1.04, 36.66], [6.5, 13.94, 35.01], [3.33, 0.12, 35.01], [1.64, 11.34, 34.58], [4.91, 11.34, 34.57], [3.28, 14.6, 33.94], [0.01, 16.7, 33.94], [0.01, 13.55, 32.17], [3.28, 0.51, 32.17], [0.01, 1.79, 32.17], [3.28, 12.27, 32.17], [6.37, 16.65, 30.38], [3.16, 14.63, 30.31], [1.59, 2.47, 29.69], [4.87, 3.0, 29.7], [3.7, 0.21, 29.18], [0.16, 13.9, 29.4], [5.86, 0.93, 27.93], [3.17, 12.93, 27.89], [1.53, 15.82, 26.97], [4.79, 15.38, 27.0], [3.64, 2.47, 25.79], [0.23, 12.48, 26.77]], "relaxed_positions_A": [[0.0, 2.17, 6.65], [1.63, 0.71, 6.64], [1.63, 3.59, 7.62], [0.0, 5.29, 7.77], [6.54, 1.56, 9.09], [1.63, 2.86, 9.53], [0.0, 4.16, 10.0], [0.0, 0.4, 11.28], [1.63, 2.09, 11.4], [1.63, 4.96, 12.5], [0.0, 3.28, 12.61], [0.0, 1.31, 13.89], [1.63, 0.0, 14.37], [0.0, 4.44, 14.84], [0.0, 2.47, 16.13], [1.63, 0.79, 16.24], [1.63, 3.66, 17.34], [0.0, 5.35, 17.45], [0.0, 1.57, 18.73], [1.63, 2.87, 19.21], [6.53, 4.19, 19.64], [0.02, 0.48, 21.04], [1.67, 2.1, 21.1], [1.6, 4.96, 22.25], [6.47, 3.29, 22.62], [-0.0, 1.17, 23.27], [1.64, 0.37, 24.22], [1.85, 3.07, 24.77], [0.0, 7.92, 6.65], [1.63, 6.45, 6.64], [1.63, 9.34, 7.62], [0.0, 11.04, 7.77], [6.54, 7.3, 9.09], [1.63, 8.61, 9.53], [0.0, 9.91, 10.0], [0.0, 6.15, 11.28], [1.63, 7.84, 11.4], [1.63, 10.71, 12.5], [0.0, 9.02, 12.61], [0.0, 7.05, 13.89], [1.63, 5.75, 14.37], [0.0, 10.19, 14.84], [0.0, 8.22, 16.13], [1.63, 6.53, 16.24], [1.63, 9.41, 17.34], [0.0, 11.09, 17.45], [0.0, 7.32, 18.73], [1.63, 8.62, 19.21], [6.53, 9.95, 19.7], [6.5, 6.08, 21.0], [1.61, 7.84, 21.03], [1.64, 10.7, 22.3], [6.54, 9.01, 22.16], [6.5, 7.15, 23.35], [1.66, 6.1, 23.99], [6.54, 6.01, 26.42], [0.0, 13.67, 6.65], [1.63, 12.2, 6.64], [1.63, 15.08, 7.62], [0.0, 16.79, 7.77], [6.54, 13.05, 9.09], [1.63, 14.36, 9.53], [0.0, 15.66, 10.0], [0.0, 11.9, 11.28], [1.63, 13.58, 11.4], [1.63, 16.46, 12.5], [0.0, 14.77, 12.61], [0.0, 12.8, 13.89], [1.63, 11.5, 14.37], [0.0, 15.94, 14.84], [0.0, 13.97, 16.13], [1.63, 12.28, 16.24], [1.63, 15.16, 17.34], [0.0, 16.84, 17.45], [0.0, 13.06, 18.73], [1.63, 14.37, 19.21], [0.02, 15.66, 19.73], [0.01, 11.9, 20.98], [1.65, 13.57, 21.07], [1.72, 16.44, 22.45], [0.05, 14.8, 22.21], [0.03, 12.82, 23.43], [1.7, 11.72, 24.05], [0.02, 14.49, 26.11], [3.27, 2.17, 6.65], [4.9, 0.71, 6.64], [4.9, 3.59, 7.62], [3.27, 5.29, 7.77], [3.27, 1.56, 9.09], [4.9, 2.86, 9.53], [3.27, 4.16, 10.0], [3.27, 0.4, 11.28], [4.9, 2.09, 11.4], [4.9, 4.96, 12.5], [3.27, 3.28, 12.61], [3.27, 1.31, 13.89], [4.9, 0.0, 14.37], [3.27, 4.44, 14.84], [3.27, 2.47, 16.13], [4.9, 0.79, 16.24], [4.9, 3.66, 17.34], [3.27, 5.35, 17.45], [3.27, 1.57, 18.73], [4.9, 2.87, 19.21], [3.26, 4.19, 19.66], [3.29, 0.42, 21.03], [4.88, 2.11, 21.09], [4.84, 4.99, 22.3], [3.22, 3.28, 22.4], [3.49, 1.24, 23.67], [5.08, 17.22, 24.09], [5.3, 3.44, 24.83], [3.27, 7.92, 6.65], [4.9, 6.45, 6.64], [4.9, 9.34, 7.62], [3.27, 11.04, 7.77], [3.27, 7.3, 9.09], [4.9, 8.61, 9.53], [3.27, 9.91, 10.0], [3.27, 6.15, 11.28], [4.9, 7.84, 11.4], [4.9, 10.71, 12.5], [3.27, 9.02, 12.61], [3.27, 7.05, 13.89], [4.9, 5.75, 14.37], [3.27, 10.19, 14.84], [3.27, 8.22, 16.13], [4.9, 6.53, 16.24], [4.9, 9.41, 17.34], [3.27, 11.09, 17.45], [3.27, 7.32, 18.73], [4.9, 8.62, 19.21], [3.27, 9.95, 19.71], [3.24, 6.12, 20.98], [4.91, 7.84, 21.03], [4.93, 10.7, 22.31], [3.27, 9.06, 22.09], [3.2, 7.2, 23.18], [4.8, 6.12, 24.05], [3.25, 8.11, 26.23], [3.27, 13.67, 6.65], [4.9, 12.2, 6.64], [4.9, 15.08, 7.62], [3.27, 16.79, 7.77], [3.27, 13.05, 9.09], [4.9, 14.36, 9.53], [3.27, 15.66, 10.0], [3.27, 11.9, 11.28], [4.9, 13.58, 11.4], [4.9, 16.46, 12.5], [3.27, 14.77, 12.61], [3.27, 12.8, 13.89], [4.9, 11.5, 14.37], [3.27, 15.94, 14.84], [3.27, 13.97, 16.13], [4.9, 12.28, 16.24], [4.9, 15.16, 17.34], [3.27, 16.84, 17.45], [3.27, 13.06, 18.73], [4.9, 14.37, 19.21], [3.26, 15.66, 19.72], [3.29, 11.93, 20.98], [4.92, 13.56, 21.06], [4.91, 16.36, 22.22], [3.28, 14.8, 22.28], [3.3, 12.81, 23.36], [4.91, 11.75, 24.07], [3.11, 15.59, 25.62], [0.28, 8.82, 39.42], [2.88, 5.24, 39.42], [0.03, 6.02, 39.2], [3.11, 8.04, 39.19], [6.46, 3.78, 37.61], [3.22, 10.27, 37.6], [1.58, 7.03, 36.79], [4.85, 7.03, 37.05], [3.2, 4.39, 36.64], [-0.04, 9.66, 36.64], [6.43, 5.31, 34.99], [3.26, 8.75, 34.99], [1.58, 2.72, 34.56], [4.84, 2.72, 34.56], [3.21, 5.98, 33.92], [-0.06, 8.08, 33.92], [-0.06, 4.93, 32.16], [3.21, 9.13, 32.16], [-0.06, 10.42, 32.16], [3.21, 3.64, 32.15], [6.34, 8.03, 30.34], [3.04, 6.02, 30.4], [1.62, 11.17, 29.73], [4.88, 11.43, 29.75], [3.36, 8.75, 29.39], [0.17, 5.29, 29.38], [6.37, 9.67, 27.81], [2.94, 4.5, 27.94], [1.52, 7.25, 27.24], [4.74, 6.75, 27.2], [3.48, 10.14, 26.7], [0.39, 3.87, 26.18], [0.28, 0.2, 39.42], [2.88, 13.86, 39.42], [0.03, 14.64, 39.2], [3.11, 16.66, 39.19], [6.46, 12.41, 37.61], [3.22, 1.65, 37.6], [1.58, 15.65, 36.79], [4.85, 15.65, 37.05], [3.2, 13.02, 36.64], [-0.04, 1.04, 36.64], [6.43, 13.94, 34.99], [3.26, 0.12, 34.99], [1.58, 11.34, 34.56], [4.84, 11.34, 34.56], [3.21, 14.6, 33.92], [-0.06, 16.7, 33.92], [-0.06, 13.55, 32.16], [3.21, 0.51, 32.16], [-0.06, 1.79, 32.16], [3.21, 12.27, 32.15], [6.28, 16.66, 30.31], [3.11, 14.6, 30.22], [1.53, 2.56, 29.65], [4.82, 3.02, 29.62], [3.61, 0.19, 29.09], [0.08, 13.9, 29.38], [5.8, 0.92, 27.86], [3.14, 12.89, 27.81], [1.5, 15.84, 26.91], [4.74, 15.39, 26.88], [3.67, 2.54, 25.77], [0.19, 12.49, 26.8]], "largest_force_eV_per_A": 0.068}, "notes_on_the_results": {"warnings": ["The joined cell has rearranged, moving an atom of O in Ca₂SnO₄ by 4.6 Å and an atom of Y in Y₅Si₃ by 1.3 Å, and another search could end elsewhere.", "The crystals have begun to react or mix, and the values include that. These atoms have lost at least half of their shortest bonds to their own crystal, and are bonded to the other: 6 O of Ca₂SnO₄ (from Sn to Y)."]}, "run_times": ["structure search with the learned potential PET-MAD and D3 (232 atoms): 1,371 s on 16 vCPUs (AMD EPYC).", "r²SCAN+rVV10 potentials and edges of a bulk crystal in our DFT code (14 atoms): 17 s on 16 vCPUs (Intel Xeon).", "HSE06 band edges of a bulk crystal in our DFT code (14 atoms): 13 s on 16 vCPUs (AMD EPYC).", "r²SCAN+rVV10 relaxation of a slab in our DFT code, 6 runs (64 to 232 atoms): 150 to 4,264 s each on 16 vCPUs (Intel Xeon).", "r²SCAN+rVV10 single point of a slab in our DFT code, 2 runs (232 atoms): 611 to 858 s each on 60 vCPUs (Intel Xeon).", "r²SCAN+rVV10 single point of a slab in our DFT code, 2 runs (64 to 168 atoms): 44 to 746 s each on 16 vCPUs (Intel Xeon).", "r²SCAN+rVV10 relaxation of a slab in our DFT code (64 atoms): 836 s on 16 vCPUs (Intel Xeon).", "r²SCAN+rVV10 single point of a slab in our DFT code (64 atoms): 271 s on 16 vCPUs (Intel Xeon)."]}